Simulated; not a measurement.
{"property": "how strain changes a point defect's energies", "host": "4H-SiC", "formula": "SiC", "defect": "P on a site of Si", "symbol": "P_Si", "method": "Plane-wave PAW DFT, in a supercell of 160 sites with one k-point away from Γ, Gaussian smearing of 0.01 eV and no symmetry, at 0 K and without vibrations, dispersion or spin–orbit coupling. Each charge starts from its own lowest site, structure and spin, which a search of many sites, rebonded shapes and random moves had found in r²SCAN and HSE06, without strain and with an older build. HSE06 relaxed the atoms to 0.005 eV/Å without strain, and to 0.01 at each strain of the series. DD-r²SCAN and r²SCAN each moved the atoms again, without strain. Each method has its own lattice and elastic constants, and its cutoff's middle is 390 eV in HSE06, 450 eV in DD-r²SCAN and 450 eV in r²SCAN. DD-r²SCAN is a dielectric-dependent global hybrid on r²SCAN, whose 15.1% of exact exchange is the inverse of r²SCAN's optical permittivity. G₀W₀ gives only the slope of the host's gap, on r²SCAN's orbitals and lattice and among 6×6×2 k-points. Each relaxed cell was searched for lower electronic states. A strained one starts from the unstrained structure and magnetic order, so another form may come lower under strain. Dipoles come from the stress less the perfect supercell's, averaged over the defect's own symmetry. Charged formation energies have Kumagai and Oba's correction, with r²SCAN's static permittivity and its slope in the strain. Their dipoles take the band edge's own slope, in place of the program's estimated offset.", "known_error": "Against measurements, and as a share of their mean size, HSE06 missed the volumes of 12 dopants in Si, Ge, GaAs and diamond by 20% on average, the pressure shifts of 16 levels in Si, Ge, GaAs and InP by 19%, and the traceless dipoles of 6 defects in Si and diamond by 26%, with every clear sign right. Most of those levels' shifts are largely the band's own. No other host was checked, and so no oxide or nitride.", "definitions": "Strain and stress are positive in tension. The conventional cell's a lies along x and its b in the plane of x and y, and tensors are listed as xx, yy, zz, yz, xz and xy. The elastic dipole is minus the formation energy's slope in the strain, with the atoms' chemical potentials fixed. The relaxation volume is that energy's slope in the pressure, where 1 Å³ is 6.24 meV/GPa. It's the crystal's change of volume at a fixed number of sites. An atom's listed neighbours are only its nearest, and may leave out bonds that are over about a tenth longer. A charged defect's values depend on where its electrons go, and have the Fermi level tied to the valence band's top unless they name the conduction band. Where a strain splits either edge, dipoles and slopes take its mean, while the series takes the highest valence state and the lowest conduction one. Under biaxial strain the crystal is a film on the named plane with a free face, and under uniaxial stress a bar along the named direction with free sides, both by linear elasticity. The values hold only for the printed form and its copies under the host's symmetry. Any form on an unlike site or along an unlike bond (basal instead of along c, or the reverse) wasn't strained, though it can lie close in energy and have slopes of the other sign.", "notes": [], "host_crystal": {"space_group": "P6_3mc", "a_b_c_Å": {"HSE06": [3.073, 3.073, 10.056], "DD-r²SCAN": [3.069, 3.069, 10.048], "r²SCAN": [3.078, 3.078, 10.077]}, "volume_per_atom_Å3": {"HSE06": 10.28, "DD-r²SCAN": 10.25, "r²SCAN": 10.33}, "bulk_modulus_GPa": {"HSE06": 233, "DD-r²SCAN": 235, "r²SCAN": 227}, "elastic_constants_in_HSE06_GPa": {"C11": 528, "C12": 115, "C13": 58, "C33": 577, "C44": 171, "C66": 207}, "band_gap_eV": {"HSE06": 3.15, "DD-r²SCAN": 3.51, "r²SCAN": 2.61}, "gap_under_pressure_meV_per_GPa": {"HSE06": 2.4, "DD-r²SCAN": 3.0, "r²SCAN": 2.2, "G₀W₀": 4.4}, "dipole_to_add_per_unit_charge_for_the_conduction_band_in_HSE06_eV": [-2.6, -2.6, 6.7, 0.0, 0.0, 0.0]}, "states": [{"charge": 1, "net_spin_μB": 0, "structure_in_HSE06": {"point_group_within_0.1_Å": "3m", "in_words": "One P has 4 C at 1.81 to 1.82 Å, and lies on a site of Si, which in the perfect crystal has 4 neighbours at a mean 1.88 Å.", "nearest_atoms_Å": ["P 0.00 0.00 0.00", "C -1.48 -0.85 -0.60", "C 1.48 -0.85 -0.60", "C 0.00 0.00 1.82", "C 0.00 1.71 -0.60"]}, "Bader_charges_and_volumes_in_HSE06": "P +2.57 e and 6.3 Å³; the perfect host's C -2.86 e and 16.3 Å³; the perfect host's Si +2.86 e and 4.3 Å³", "elastic_dipole_eV": {"HSE06": [-2.4, -2.4, -6.7, 0.0, 0.0, 0.0], "DD-r²SCAN": [-2.4, -2.4, -6.7, 0.0, 0.0, 0.0], "r²SCAN": [-2.0, -2.0, -6.4, 0.0, 0.0, 0.0]}, "relaxation_volume_Å3": {"HSE06": -2.6, "DD-r²SCAN": -2.6, "r²SCAN": -2.4}, "relaxation_volume_with_the_Fermi_level_at_the_conduction_band_Å3": {"HSE06": -2.3, "DD-r²SCAN": -2.1, "r²SCAN": -2.1}, "slopes_of_the_formation_energy": {"meV_per_%_of_biaxial_strain": {"(0 0 1)": {"HSE06": 35, "DD-r²SCAN": 35, "r²SCAN": 28}}, "meV_per_%_of_strain_under_uniaxial_stress": {"[1 0 0]": {"HSE06": 14, "DD-r²SCAN": 14, "r²SCAN": 11}}}}], "agreement_of_the_methods": "Each of the defect's volumes and slopes has 3 methods. Of the 4 that aren't close to zero, they agree on every sign, and their range is a median 13% of the largest size.", "series_in_HSE06": {"hydrostatic_pressure": {"volume_change_%": [-1.5, 0.0, 1.5], "pressure_GPa": [3.6, 0.0, -3.38], "band_gap_eV": [3.154, 3.146, 3.137], "charge_+1": {"change_in_formation_energy_meV": [-58, 0, 57], "the_same_at_the_conduction_band_meV": [-50, 0, 48], "mean_distance_from_P_to_its_4_nearest_C_Å": [1.804, 1.814, 1.822]}}, "biaxial_strain_on_(0 0 1)": {"strain_%": [-2.0, -1.0, 0.0, 1.0, 2.0], "stress_GPa": [-13.71, -6.58, 0.0, 6.06, 11.62], "volume_change_per_unit_strain": 1.8, "band_gap_eV": [2.986, 3.073, 3.146, 3.145, 3.042], "rise_of_the_valence_top_beyond_its_mean_slope_meV": [14, 3, 0, 62, 158], "charge_+1": {"change_in_formation_energy_meV": [-59, -32, 0, 95, 222], "the_same_at_the_conduction_band_meV": [-219, -105, 0, 94, 118], "mean_distance_from_P_to_its_4_nearest_C_Å": [1.792, 1.803, 1.814, 1.824, 1.834]}}, "uniaxial_stress_along_[1 0 0]": {"strain_%": [-1.0, 0.0, 1.0], "stress_GPa": [-5.12, 0.0, 4.87], "volume_change_per_unit_strain": 0.71, "band_gap_eV": [3.04, 3.146, 3.068], "rise_of_the_valence_top_beyond_its_mean_slope_meV": [55, 0, 50], "charge_+1": {"change_in_formation_energy_meV": [41, 0, 63], "the_same_at_the_conduction_band_meV": [-65, 0, -15], "mean_distance_from_P_to_its_4_nearest_C_Å": [1.809, 1.814, 1.818]}}}, "run_times": ["HSE06 relaxation and search for lower states of the perfect supercell, in the DFT code (160 atoms): 23 s on one H100.", "HSE06 relaxation and search for lower states, in the DFT code (160 atoms): 27 s on one H200.", "HSE06 relaxations and searches for lower states under strain of the perfect supercell, in the DFT code, 3 runs (160 atoms): 32 to 58 s each on one H200.", "HSE06 relaxations and searches for lower states under strain, in the DFT code (160 atoms): 114 s on one H200.", "DD-r²SCAN relaxation and search for lower states of the perfect supercell, in the DFT code (160 atoms): 25 s on one H200.", "DD-r²SCAN relaxation and search for lower states, in the DFT code (160 atoms): 25 s on one H200.", "r²SCAN relaxation and search for lower states of the perfect supercell, in the DFT code (160 atoms): 68 s on 8 vCPUs (AMD EPYC).", "r²SCAN relaxation and search for lower states, in the DFT code (160 atoms): 73 s on 8 vCPUs (Intel Xeon)."]}